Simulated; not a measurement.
{"film": "amorphous In–Ga–Zn oxide (In:Ga:Zn = 3:1:1)", "defect": "one F in place of an O", "series": "F atoms in place of O in amorphous In–Ga–Zn oxide (In:Ga:Zn = 3:1:1), from site to site", "method": "Plane-wave PAW DFT in our DFT code, at the one k-point (¼, ¼, ¼) and at the film's own fixed lattice. r²SCAN found the structures, with the middle of a smooth cutoff at 330 eV in the searches and then at 540 eV. HSE06, DD-PBE0 and HISS are single points at those structures, at 510 eV. DD-PBE0 has 1/ε∞ = 0.26 of exact exchange, by the film's calculated ε∞, and HISS is a double range-separated hybrid. An even number of electrons was relaxed without spin, and then tested for a lower magnetic state in r²SCAN, but not in the hybrids. \"HSE06, relaxed\" is no single point, but has each structure converged again in HSE06. At each charge DFT relaxed starting structures about the site. Where a first round of those gave a form of the wanted sort, with an even number of electrons, a learned potential proposed more. The lowest form of that sort was taken, which needn't be the lowest in the cell. Where hops were searched, it then settled, step by step, into any lower minimum that it reaches with its charge kept, either over less than 0.2 eV or, if that minimum is no hop away, by a way no higher than its lowest hop. The film wasn't annealed about it. At +1 it's the ion F⁻ at the chosen O's site, or within 2.5 Å of it. At −1, r²SCAN searched for a form that traps two further electrons on metals, of which one lies within 4.2 Å of that site or of the ion. Where there is none, or the level (+1/−1) lies over the conduction edge, it's a shallow donor as far as this search shows, and any such trap is at most metastable. Its starts had the ion at or beside its site, so that form and level are for an ion that has had no time to diffuse away. Parting into a neutral vacancy and a distant ion is often lower, and is estimated apart, where both were calculated. That adds the vacancy's formation energy to that of the added ion that is its cell's lowest in r²SCAN, with no interaction or barrier. Charge 0 wasn't searched, since all three traps of one electron that we tested gave it to the band in a larger cell. A hop moves the defect by over 1.5 Å, or changes which anions are bonded to each other. It keeps its charge all the way, and in r²SCAN has a barrier back of at least 0.15 eV. Ways on which the charge leaves for a band weren't aimed at, and don't count. A move of under 2.5 Å counts only if the ion both loses a metal and gains one. Changing places with an O was hardly searched. A hop may only cross the void that it's in, and leaving that can take several times as much, so the lowest doesn't show how mobile it is. Its hops were aimed at places between the film's atoms. Most leave its own site vacant, though an O may move in. Those by way of a second vacancy, which may be far lower, weren't searched. A hop's barrier is r²SCAN's highest saddle over the start, with no zero-point energy or correction for images. Where it has several, those within 0.1 eV of that one were tested too, and some lower ones, as where its prefactor is large. Its rate adds the waiting time over any of them that lengthens the wait by a quarter or more in some method. An untested one may still be the slowest. A rate is along that one way, and counts no time in any minimum but the start. A hop's end may fall further. A single hop may be undone, so these aren't the activation energies of diffusion. Climbing-image nudged elastic bands (NEBs) ran towards the likeliest neighbouring minima. A saddle was sought at each hump, and any that converged was relaxed down both sides, until saddles, or NEBs with no hump, joined the two ends, or a few rounds had run. The lowest hops found are given, with each sort of end in turn. Rates are from harmonic transition-state theory with quantum modes and no thermal expansion, times Skodje and Truhlar's tunnelling factor for a parabolic barrier. A prefactor is one saddle's rate divided by exp(−barrier/kT), so it includes the zero-point energy, which the barrier leaves out. Every method's rate has r²SCAN's prefactor, in which any other mode within 15 cm⁻¹ of zero counts as 15. The modes are the whole cell's, at the lower cutoff. Structures and charges are r²SCAN's. A way that was still unjoined after a few rounds of NEBs was dropped, unless those put it under every joined hop, in which case more were run. In, Ga and Zn count as bonded to O, F or N within 2.65, 2.35 and 2.5 Å, and to Cl within 0.35 more. Two anions are bonded within 2.1 Å, or 2.3 with Cl. A metal's count of O leaves out an added O₂. Its bond to O is broken or made if it passes that length by 0.15 Å on both sides.", "film's_making": "The film is modelled by 8 cubic, periodic and stoichiometric cells of 168 atoms, with no surface and no hydrogen of their own. A learned potential cooled each from a melt, at 10 K/ps from 1,900 to 700 K, at no pressure. r²SCAN relaxed the cells to zero pressure, though a cube keeps a shear stress of about 1 GPa, and aged them: it put a vacancy (neutral, and +2) or a proton at each O, or a hydride beside each metal atom, relaxed, undid that and relaxed again, and kept any form that was over 0.04 eV lower with no O–O or metal–metal bond. A wider search can still find lower ones. A sputtered or ALD film isn't made so, and its structure may differ.", "known_errors": "At 14 sites of seven such defects in two compositions, r²SCAN's search was repeated with about twice the starts and paths. Two, of F and Cl in an O's place, found lower starts and hadn't ended. Of the others' 14 lowest barriers, eight stayed within 0.05 eV, and six fell, by 3 to 23%, so a lower hop is often missed. Converged again in cells four times as large, in r²SCAN at the lower cutoff, 13 barriers moved by 0.06 eV (root mean square; 4% of their mean), and one of them by about 20%. Another, which moves 26 atoms, didn't converge there. At the same structures, 94 r²SCAN barriers, none of them O₂'s, differed in VASP by 0.05 eV (root mean square; 4% of their mean), and the oxide ion's by 9%. Against the RPA at the same structures, 131 barriers of F, Cl, N₂ and the oxide ion differed by 8% in r²SCAN, 4% in HSE06, 5% in DD-PBE0 and 14% in HISS (root mean squares, over their mean of 1.3 eV). These defects' prefactors weren't tested, and nor was the harmonic approximation.", "lab_check": "We know of no measured barrier or rate that is surely this defect's, so these values are unchecked.", "cell": {"atoms": "In42 Ga14 Zn14 O98", "side_Å": 12.91, "film's_density_g/cm³": 6.27}, "site": "cell 2, site 159 (In2Zn2), an O that was chosen at random, apart from its cell's others", "charges": [{"charge": "+1", "start": {"it_is": "a fluoride ion", "its_anions": [{"atom": "F", "its_metals_(and_how_many_O_each_has)": "Zn at 2.15 Å (3 O), In at 2.21 Å (4 O), In at 2.33 Å (5 O)", "Bader_charge_e": -0.81}]}, "search": "18 relaxations at neighbouring places, 14 NEBs and 5 saddles, some of which may be the same", "hops": [{"hop": "F moves to another place", "its_move_Å": 3.65, "its_metals": {"kept": "none", "lost": "In2Zn", "gained": "In3"}, "from_its_site_at_the_start_and_the_end_Å": [0.2, 3.5], "an_O_ends_within_1_Å_of_where_it_was": false, "saddles_on_the_way": 1, "film's_change": {"furthest_move": "F by 3.65 Å", "move_over_0.5_Å": "1 F, 2 O, 1 Zn and 1 In", "bonds_broken": "1 In–O and 1 Zn–O", "bonds_made": "1 Zn–O"}, "saddle": {"its_unstable_mode_moves_most": "F", "its_anions": [{"atom": "F", "its_metals_(and_how_many_O_each_has)": "In at 2.31 Å (5 O), In at 2.55 Å (6 O)", "Bader_charge_e": -0.83}], "atoms_within_3.5_Å_of_the_moving_F_xyz": "F 0.00 0.00 0.00; In 0.67 0.37 2.18; In 0.74 -1.61 -1.84; Zn -2.15 -0.31 -1.40; In 2.63 0.34 -0.15; O 1.62 1.86 1.02; O -0.20 -2.77 -0.23; O -0.80 -0.28 -2.68; O -1.23 -0.63 2.46; O 1.90 0.32 -2.12; Zn 0.33 2.84 0.12; O 2.49 -0.58 1.73; In -1.61 -2.46 1.34; O -2.84 -1.63 -0.27; O -0.62 2.12 2.48", "imaginary_wavenumber_cm⁻¹": 100}, "end": {"it_is": "a fluoride ion", "its_anions": [{"atom": "F", "its_metals_(and_how_many_O_each_has)": "In at 2.17 Å (5 O), In at 2.26 Å (6 O), In at 2.36 Å (5 O)", "Bader_charge_e": -0.8}]}, "end_over_the_start_eV": {"r²SCAN": 2.26, "HSE06": 2.25, "DD-PBE0": 2.25, "HISS": 2.21, "HSE06, relaxed": 2.24}, "barrier_eV": {"r²SCAN": 2.42, "HSE06": 2.44, "DD-PBE0": 2.44, "HISS": 2.48, "HSE06, relaxed": 2.42}, "barrier's_range_across_methods": {"eV": 0.06, "percent_of_their_mean": 3}, "zero-point_change_eV": 0.0, "rates": {"100 °C": {"prefactor_THz": 150.0, "log10_of_the_rate_per_second": {"r²SCAN": -18.5, "HSE06": -18.7, "DD-PBE0": -18.8, "HISS": -19.3, "HSE06, relaxed": -18.5}, "range_in_decades": 0.8}, "250 °C": {"prefactor_THz": 170.0, "log10_of_the_rate_per_second": {"r²SCAN": -9.1, "HSE06": -9.3, "DD-PBE0": -9.3, "HISS": -9.7, "HSE06, relaxed": -9.1}, "range_in_decades": 0.6}, "400 °C": {"prefactor_THz": 180.0, "log10_of_the_rate_per_second": {"r²SCAN": -3.9, "HSE06": -4.0, "DD-PBE0": -4.0, "HISS": -4.3, "HSE06, relaxed": -3.9}, "range_in_decades": 0.5}}}], "barriers_of_the_other_hops_that_were_found,_in_r²SCAN_at_the_lower_cutoff_eV": [2.92, 3.08]}], "note_on_the_runs": "A run of rough relaxations has up to four, with the time of all and the steps of the longest.", "run_times": ["rough r²SCAN relaxations of a search, in our DFT code, 5 runs (168 atoms): 349 to 1,468 s each on 4 vCPUs (AMD EPYC, AMD EPYC 9755, Intel Xeon).", "rough r²SCAN bands, with their saddles and descents, in our DFT code, 14 runs (168 atoms): 210 to 3,749 s each on 4 vCPUs (AMD EPYC, AMD EPYC 9755, Intel Xeon).", "r²SCAN saddle search and single point, in our DFT code (168 atoms): 302 s on 8 vCPUs (AMD EPYC 9755).", "single points in HSE06, DD-PBE0, HISS, with the search for lower states, in our DFT code, 2 runs (168 atoms): 39 to 42 s each on one H100.", "HSE06 saddle search and single point, in our DFT code (168 atoms): 39 s on one H100.", "r²SCAN relaxation and single point, in our DFT code (168 atoms): 233 s on 8 vCPUs (AMD EPYC 9755).", "HSE06 relaxation and single point, in our DFT code (168 atoms): 28 s on one H100.", "the whole cell's rough r²SCAN force constants, by finite differences, in our DFT code, 2 runs (168 atoms): 210 to 250 s each on one H100."]}